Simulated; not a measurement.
{"series": "Local modes of N_O–Sc_Hf(0) across hosts", "what_changes": "the host", "about": "These values are gathered from the members' own records, and the series may have further members that aren't given here. A pair of members is compared in the methods that have both. The methods disagree on it if two put it in opposite orders, each by more than any stated margin, and it's otherwise too close to tell if one is within that margin. Signs are counted likewise. A percentage is null where the mean size is within the margin. Agreement between methods doesn't show that they're right.", "quantities": [{"quantity": "the harmonic wavenumber of the highest local vibrational mode of the defect's light atoms and their neighbours, in cm⁻¹", "methods_and_checks": ["Plane-wave PAW DFT in VASP, by finite displacements, in cells of 64 to 224 sites. Each method relaxes the defect itself, on one fixed lattice. A mode counts as local only outside the host's phonon bands, so a defect with none may still vibrate faster than one whose mode lies in a gap between them. Another method's value is for the mode that is highest in r²SCAN, though it may not be that method's own highest. It's r²SCAN's value times their ratio, which may be from a smaller cell or fewer k-points. A small v is a vacancy. For modes of heavier atoms, r²SCAN passed a check against 45 measured lines in semiconductors, with none in an oxide. It found no mode for one. Its harmonic values of the rest were 2.0% off on average and 9% at worst, and its changes between defects in one host were 8% off, with the right sign in 269 of the 270 that were over 3%. HSE06 was about 2% off, and PBEsol and RPBE 3 to 4% too low."], "members": [{"member": "Hf₀.₅Zr₀.₅O₂ in hafnia's polar orthorhombic form, with Hf and Zr in alternate (001) planes", "note": "In r²SCAN it lies 2% above the host's phonon bands, but so near them that the longest longitudinal optical waves, which the cell lacks, may reach it. The light atom with the largest share is N (51%), which is nearest to O at 1.52 Å and Hf at 2.13 Å.", "r²SCAN": 800.0, "PBEsol": 823.0, "RPBE": 782.0}, {"member": "polar orthorhombic HfO₂", "note": "In r²SCAN it lies 2% above the host's phonon bands, but so near them that the longest longitudinal optical waves, which the cell lacks, may reach it. The light atom with the largest share is N (46%), which is nearest to O at 1.53 Å and Hf at 2.13 Å.", "r²SCAN": 799.0, "PBEsol": 818.0, "RPBE": 784.0}], "agreement": {"margin": 10.0, "all methods": {"on_each_member's_sign": {"agree": 2, "disagree": 0}, "on_each_pair's_order": {"agree": 0, "disagree": 0, "too_close_to_tell": 1}}, "PBEsol against r²SCAN": {"on_each_member's_sign": {"agree": 2, "disagree": 0}, "on_each_pair's_order": {"agree": 0, "disagree": 0, "too_close_to_tell": 1}, "mean_difference": 21.0, "mean_absolute_difference_as_percent_of_the_mean_size": 2.6, "mean_absolute_difference_in_changes_between_members_as_percent_of_their_mean_size": null}, "RPBE against r²SCAN": {"on_each_member's_sign": {"agree": 2, "disagree": 0}, "on_each_pair's_order": {"agree": 0, "disagree": 0, "too_close_to_tell": 1}, "mean_difference": -16.5, "mean_absolute_difference_as_percent_of_the_mean_size": 2.1, "mean_absolute_difference_in_changes_between_members_as_percent_of_their_mean_size": null}}}]}